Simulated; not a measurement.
{"material": "amorphous Al₄₃Si₃₉Y₁₈ oxide", "family": "silicate, aluminate and oxynitride glasses", "design": {"Al": 43, "Mg": 0, "Sr": 0, "La": 0, "Y": 18, "Sc": 0, "Ta": 0, "Ti": 0, "nitrogen": 0}, "nominal_atomic_percent": {"Al": 15.96, "Si": 14.47, "Y": 6.68, "O": 62.89}, "method": "One small cell of this glass, which a learned potential quenched from the melt. r²SCAN in the DFT code relaxed the atoms without spin, in a cell whose volume the potential had set, and HSE06 was run on the result. A gap lies between a cell's highest filled and lowest empty levels at Γ, so tail and defect states count. The formation energy is from the elements' crystals and O₂ and N₂ molecules, with no correction. The quench is many orders of magnitude faster than any real melt's, and the glass has no hydrogen or pores, so a deposited film may be denser or lighter. This composition may crystallise or unmix when it is really melted.", "check_against_measurements": "None of these values has been checked against measurements.", "atoms_in_the_cell": {"Al": 12, "O": 49, "Si": 11, "Y": 6}, "shows_crystalline_order": false, "formation_energy_ev_per_atom": -3.185, "r2scan_gap_ev": 4.482, "hse06_gap_ev": 5.573, "relaxation": {"converged": true, "steps": 7, "energy_change_ev": -0.097, "largest_force_left_ev_per_angstrom": 0.029}, "structure_from_the_learned_potential": {"cubic_cell_side_angstrom": 10.109, "positions_angstrom": {"Al": [[2.002, 7.23, 1.728], [2.196, 0.424, 1.262], [1.527, 1.675, 6.197], [2.735, 3.73, 3.83], [4.325, 2.379, 5.498], [3.774, 5.576, 6.865], [8.804, 7.836, 8.884], [5.756, 7.661, 8.265], [3.343, 9.167, 9.509], [5.993, 4.595, 3.519], [7.885, 5.217, 6.138], [7.43, 9.383, 2.823]], "O": [[6.913, 8.679, 4.27], [1.394, 3.253, 7.148], [8.794, 5.711, 2.271], [5.586, 6.266, 3.387], [3.373, 0.711, 2.456], [4.25, 8.629, 3.767], [0.619, 0.992, 1.613], [10.061, 2.6, 5.264], [0.462, 7.627, 2.4], [8.523, 0.654, 3.158], [2.099, 6.033, 7.399], [4.856, 0.774, 4.601], [7.239, 7.034, 8.934], [5.899, 8.654, 6.779], [0.075, 7.488, 7.828], [1.594, 4.702, 4.795], [2.009, 5.928, 0.512], [5.922, 2.331, 8.846], [9.599, 6.968, 0.075], [3.02, 0.776, 9.805], [8.19, 1.797, 7.454], [7.722, 6.942, 6.126], [9.584, 4.914, 6.564], [2.462, 3.784, 2.149], [2.482, 8.732, 0.887], [4.078, 3.829, 6.785], [8.266, 9.692, 6.109], [5.914, 10.102, 2.152], [2.701, 8.478, 8.072], [4.566, 3.672, 4.085], [4.887, 6.163, 8.131], [7.349, 4.31, 4.693], [5.078, 8.887, 9.367], [2.563, 2.249, 4.799], [1.797, 8.323, 5.786], [6.108, 2.195, 6.107], [4.115, 4.196, 0.03], [6.681, 4.187, 1.885], [8.486, 4.37, 10.107], [0.42, 0.584, 7.105], [7.13, 4.263, 7.505], [3.252, 1.152, 6.835], [8.457, 9.571, 8.683], [1.656, 3.619, 9.743], [3.021, 6.542, 2.943], [4.076, 6.697, 5.497], [9.029, 3.039, 2.405], [8.069, 8.294, 1.656], [8.23, 1.258, 0.656]], "Si": [[1.574, 7.61, 7.195], [4.237, 6.956, 3.88], [9.239, 7.169, 1.662], [9.236, 1.462, 1.864], [2.63, 4.414, 0.702], [8.309, 4.305, 1.61], [4.607, 0.045, 3.182], [0.637, 3.997, 5.866], [8.981, 0.333, 7.382], [6.776, 2.659, 7.492], [7.229, 8.425, 5.794]], "Y": [[6.198, 4.861, 9.548], [3.753, 9.246, 5.993], [6.531, 0.429, 9.976], [3.268, 2.633, 8.556], [0.363, 5.174, 8.891], [8.05, 2.151, 4.746]]}}, "structure_relaxed_by_dft": {"cubic_cell_side_angstrom": 10.109, "positions_angstrom": {"Al": [[1.997, 7.226, 1.746], [2.203, 0.414, 1.247], [1.523, 1.679, 6.201], [2.717, 3.732, 3.832], [4.308, 2.382, 5.493], [3.779, 5.579, 6.847], [8.812, 7.836, 8.908], [5.761, 7.679, 8.27], [3.345, 9.149, 9.504], [5.982, 4.596, 3.521], [7.881, 5.223, 6.117], [7.453, 9.358, 2.837]], "O": [[6.91, 8.691, 4.292], [1.388, 3.261, 7.146], [8.78, 5.688, 2.268], [5.605, 6.27, 3.375], [3.397, 0.702, 2.429], [4.247, 8.626, 3.762], [0.614, 0.986, 1.567], [10.059, 2.615, 5.263], [0.452, 7.611, 2.417], [8.531, 0.653, 3.142], [2.099, 6.034, 7.39], [4.818, 0.772, 4.605], [7.235, 7.036, 8.958], [5.911, 8.676, 6.791], [0.091, 7.505, 7.845], [1.595, 4.713, 4.803], [2.009, 5.93, 0.515], [5.91, 2.333, 8.825], [9.594, 6.934, 0.085], [3.056, 0.77, 9.804], [8.189, 1.803, 7.442], [7.706, 6.941, 6.132], [9.573, 4.915, 6.566], [2.479, 3.785, 2.144], [2.473, 8.725, 0.886], [4.075, 3.831, 6.794], [8.297, 9.685, 6.121], [5.935, 10.101, 2.178], [2.741, 8.451, 8.055], [4.552, 3.687, 4.101], [4.896, 6.18, 8.117], [7.356, 4.29, 4.681], [5.094, 8.899, 9.385], [2.547, 2.248, 4.801], [1.788, 8.333, 5.783], [6.113, 2.205, 6.084], [4.129, 4.213, 0.025], [6.675, 4.147, 1.899], [8.455, 4.366, 10.103], [0.415, 0.598, 7.122], [7.104, 4.258, 7.483], [3.239, 1.152, 6.836], [8.447, 9.57, 8.697], [1.674, 3.631, 9.753], [3.046, 6.526, 2.928], [4.09, 6.702, 5.485], [9.052, 3.028, 2.373], [8.072, 8.27, 1.67], [8.198, 1.265, 0.647]], "Si": [[1.582, 7.611, 7.188], [4.25, 6.956, 3.873], [9.24, 7.141, 1.675], [9.233, 1.456, 1.839], [2.65, 4.427, 0.71], [8.29, 4.289, 1.606], [4.607, 0.037, 3.188], [0.636, 4.015, 5.872], [8.98, 0.337, 7.407], [6.77, 2.652, 7.476], [7.236, 8.442, 5.813]], "Y": [[6.193, 4.879, 9.52], [3.745, 9.239, 5.988], [6.449, 0.476, 10.042], [3.256, 2.648, 8.536], [0.397, 5.184, 8.907], [8.067, 2.137, 4.744]]}}, "run_times": ["a learned potential's quench at 7 K/ps in LAMMPS, 4 melts to a run, 4 runs (396 to 399 atoms): 3,021 to 3,450 s each on 4 vCPUs (AMD EPYC, Intel Xeon).", "a learned potential's quench of 6 small cells in LAMMPS (81 atoms): 193 s on 4 vCPUs (AMD EPYC).", "r²SCAN relaxation, 6 runs (78 to 81 atoms): 30 to 88 s each on 16 vCPUs (Intel Xeon).", "r²SCAN single point, 6 runs (78 to 81 atoms): 8 to 12 s each on 16 vCPUs (AMD EPYC, Intel Xeon).", "HSE06 single point, 6 runs (78 to 81 atoms): 14 to 27 s each on 16 vCPUs (AMD EPYC, Intel Xeon)."]}